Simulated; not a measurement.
{"formula": "Ba3GdLuS6", "space_group": "R-3c", "property": "band gap", "method": {"name": "HSE06, without phonons or spin–orbit coupling", "program": "dft", "known_error": "In our tests on 150 semiconductors to which it gave 1 to 4 eV, HSE06 missed the measured gap by 0.3 eV on average, and was up to about 1 eV too narrow in ionic ones."}, "notes": ["The least direct gap is taken within one spin.", "HSE06's band edges were sought on its k-mesh, at points where the ground state's bands lie at or near their edges, and where its own levels pointed to a narrower gap. So a place that symmetry doesn't fix is usually taken from those bands, and is only rough.", "HSE06 with spin–orbit coupling isn't set up here for magnets.", "Coordinates of k are in the reciprocal axes of the conventional cell.", "The remaining notes are on the crystal's structure and ground state.", "r²SCAN+rVV10 can choose the wrong magnetic order, or give one to a crystal that really has none."], "caution": "The crystal's structure or ground state is in some doubt; see the notes after the results.", "values": {"band_gap_eV": 3.02, "gap_type": "indirect", "valence_top_at": "Γ", "conduction_bottom_at": "near k = (0.33, 0.33, 0)", "least_direct_gap_eV": 3.09, "least_direct_gap_at": "near k = (0.28, 0.28, 0)", "band_gap_with_spin_orbit_eV": null}, "structure": {"cell": {"a": 12.154, "c": 14.005}, "sites": [["Ba", "18e", 0.3768, 0, 0.25], ["Gd", "6a", 0, 0, 0.25], ["Lu", "6b", 0, 0, 0], ["S", "36f", 0.0242, 0.1824, 0.3832]], "relaxed_in": "r²SCAN+rVV10", "starting_structure": "a guess, made by putting other elements into another crystal's structure, and relaxing or resizing it with learned potentials"}, "ground_state": {"method": "r²SCAN+rVV10", "program": "dft", "energy_above_hull_meV_per_atom": 0, "band_gap_eV": 2.41, "magnetic_order": "ferromagnetic", "kind_of_order_is_decided_in_this_method": false}, "notes_on_the_results": {"notes": ["Both edges belong to the majority spin.", "The remaining notes are on the crystal's structure and ground state.", "The magnetic order is undecided, since the lowest states are too close to rank with confidence. The spins lie 7.0 Å or more apart and hardly couple, so they would be paramagnetic at all but the lowest temperatures.", "The gap depends on the order: in r²SCAN+rVV10 and on the same k-points, another state, with opposed spins and no net moment, has a gap that is 0.15 eV wider."]}, "run_times": {"this_property": ["HSE06 single point with band energies (22 atoms, 3×3×3 k-mesh, bands at 4 k-points, spin-polarised): 79 s on 32 vCPUs (Intel Xeon)."]}}